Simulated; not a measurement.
{"formula": "PdPtGa2", "space_group": "P2_1", "property": "plasma frequency and Fermi velocity", "method": {"name": "r²SCAN", "program": "The DFT code and BoltzTraP2 26.3.1", "known_error": "In our tests on 28 metals, its plasma frequencies missed the measured ones by 13% in the median and were mostly too high, most of all in the magnets Fe and FeSn, at 1.7 and 2.6 times the measured."}, "notes": ["BoltzTraP2 interpolated the bands from 488 irreducible k-points. The sums over the Fermi surface are at 300 K, without spin–orbit coupling. The plasma frequency is Drude's, unscreened. All electrons are taken to have one mean free path λ, which isn't calculated. Correlations that make electrons heavier are left out."], "structure": {"cell": {"a": 4.911, "b": 4.911, "c": 4.913, "beta": 90.51}, "sites": [["Pd", "2a", 0.1422, 0, 0.1043], ["Pt", "2a", 0.3542, 0.287, 0.6092], ["Ga", "2a", 0.1561, 0.7998, 0.5914], ["Ga", "2a", 0.3417, 0.485, 0.0941]], "relaxed_in": "r²SCAN", "starting_structure": "a guess, made by putting other elements into another crystal's structure, and relaxing or resizing it with learned potentials"}, "values": {"plasma_frequency_eV": 3.65, "rms_fermi_velocity_1e5_m_per_s": 5.93, "resistivity_times_mean_free_path_1e-16_ohm_m2": 22.6, "lowest_plasma_frequency_eV": 3.42, "highest_plasma_frequency_eV": 3.85, "resistivity_times_mean_free_path_along_best_axis_1e-16_ohm_m2": 20.6, "resistivity_times_mean_free_path_along_worst_axis_1e-16_ohm_m2": 25.3}, "ground_state": {"method": "r²SCAN", "program": "dft", "energy_above_hull_meV_per_atom": 2, "magnetic_order": "none"}, "notes_on_the_results": {"notes": ["The plasma frequency is 3.85 eV at 8° from [101], 3.67 along b and 3.42 at 8° from [10−1], with a root mean square of 3.65. On their own k-mesh, these sums have 0.21 states per eV and atom at the Fermi level.", "The resistivity times λ is 20.6 × 10⁻¹⁶ Ω m² at 9° from [101], 22.4 along b and 25.3 at 9° from [10−1], with a harmonic mean of 22.6."]}, "run_times": {"this_property": ["r²SCAN single point with band energies, 3 runs (8 atoms, 360 k-points): from 17 s (bands at 172 k-points) to 27 s (bands at 488 k-points) on 16 vCPUs (AMD EPYC), summing to 65 s.", "BoltzTraP2, band interpolation and Boltzmann transport, 2 runs (8 atoms, 4 bands): 4 s (172 irreducible k-points) and 5 s (488 irreducible k-points) on 4 vCPUs (Intel Xeon).", "Together these used 18 vCPU-minutes."]}}